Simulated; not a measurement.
{"film": "amorphous In–Zn oxide (In:Zn = 1:3)", "defect": "a doubly ionised oxygen vacancy", "series": "Oxygen vacancies in whole cells of amorphous In–Ga–Zn oxides, from film to film", "method": "Plane-wave PAW DFT in our DFT code, at the one k-point (¼, ¼, ¼) and at the film's own fixed lattice. r²SCAN found the structures, with the middle of a smooth cutoff at 330 eV in the searches and then at 540 eV. HSE06, DD-PBE0 and HISS are single points at those structures, at 510 eV. DD-PBE0 has 1/ε∞ = 0.252 of exact exchange, by the film's calculated ε∞, and HISS is a double range-separated hybrid. An even number of electrons was relaxed without spin, and then tested for a lower magnetic state in r²SCAN, but not in the hybrids. \"HSE06, relaxed\" has each structure converged again in HSE06. The search alone was at the k-point (½, ½, ½). A site is named by the metals about its O in the perfect film. A vacancy's site is the O's place that is left over when all O are matched to those by the least movement. The vacancy was relaxed at every O, and again with each near O halfway into it. Further starts came from a learned potential, which relaxed nine hard shakes at every O, and annealed the 16 lowest sites for 16 ps at up to 900 K. The neutral vacancy was relaxed at every O and about the lowest ionised forms, with metals drawn together, but had no anneal of its own, which may raise the level. A neutral form counts only if it keeps its electrons, though one that gives them to the conduction band may lie lower. A minimum or a hop wasn't kept if its atoms that move over 0.5 Å (16 or more, for a neutral form) form a chain across the cell, and so join their own images. A glass can relax for good when it's disturbed. So at low or limiting minima the defect was undone and the film relaxed, and any gain of over 0.05 eV was added back there, and at each minimum that is nearer to that film than to the first. That test can miss a gain, so a low site may still owe some of its depth to one. It can also find a gain that a form hadn't taken, which puts that form too high. A vacancy's O was put back in its own place and in other holes, 24 of them for the lowest sites. Hops between those minima were then tried in rounds, the likeliest to carry the flow first, by nudged elastic bands, and each saddle was converged and relaxed down both sides. It gets the lesser of their gains, and lies no lower than either. A converged elastic band also joins its own ends, at its top, and a low one that failed to was run longer, with twice the images. A band can step over a narrow saddle or a gain, or pass through a minimum or a hop that spans the cell, and so may join its ends too low. A minimum's chain across the cell was counted from the first film. But once the search had ended, up to two refused minima of charge +2 were tested further, if they lay over 0.05 eV under the lowest and had no chain as counted from a film that had relaxed for good. Each was kept if it stayed that low after more tests for a gain, and also after allowing for its change against plain vacancies in a cell four times as large. A gain that those tests found was also added back at any kept minimum that is nearer to its film than to every earlier one. The long-range barrier is the top of the lowest way that was found from a site to its own periodic image, over the cell's lowest site, without the zero-point energy. The diffusivity D is that of one defect in equilibrium on the whole periodic network, as the mean of three axes. The search aims at the lowest way in any direction, so D is often that of one channel, which repeats from cell to cell. Rates are from harmonic transition-state theory with quantum modes and no thermal expansion, times Skodje and Truhlar's tunnelling factor for a parabolic barrier. A prefactor is one saddle's rate divided by exp(−barrier/kT), so it includes the zero-point energy, which the barrier leaves out. Every method's rate has r²SCAN's prefactor, in which any other mode within 15 cm⁻¹ of zero counts as 15. The modes are the whole cell's, at the search's settings. A site's share of the time includes its vibrations' free energy, and a rate from the lowest site counts only for that site's share. Only the sites and saddles that matter most were converged at 540 eV, and have their own hybrids and modes. The rest keep the search's energies, moved as those moved on average, though a hybrid can reorder them by a few tenths of an eV. A linear fit of ours, of the hybrids' energies to interatomic distances, then picked any further minima of charge +2 that a hybrid might put under the lowest, and up to three of those were converged too. One was passed over if it lay in another relaxed film, or if its own or a neighbour's undoing showed a gain in r²SCAN, or by that fit one of over half its depth in a hybrid. No value is the fit's. It also picked saddles to converge, where their assumed heights made a hybrid's way across seem too low or too high. A step's free energy is never taken as lower than that of either end. Where unconverged minima more than halved D in that way, the weightiest were converged too. A missed hop would make D too low, and a missed deeper site too high. A real film also has rarer and deeper sites than one cell, and other defects that trap, so fewer defects should move more slowly there. A formation energy has the Fermi level at the same method's conduction edge, with the atoms at rest, counts O from ½O₂ and H from ½H₂, and has Kumagai and Oba's correction for a charge's images, as the mean over the cell's converged structures at that charge. The level is the Fermi level at which the lowest forms that were found at the two charges tie, wherever they lie in the cell. It's counted from that edge, so one in the gap is negative. D is the vacancy's, as the net flow of O that it carries, and not a tracer's. D at the edge is for the Fermi level at the conduction edge, if the ionised vacancy freely becomes the cell's lowest neutral one, which is assumed not to move. That one's hops would raise it, and a lower neutral form would lower it. It leaves out the charge +1, and the change in vibrations between those two. In, Ga and Zn count as bonded to O within 2.65, 2.35 and 2.5 Å, and to H within 2.45, 2.2 and 2.25. A bond to O is broken or made if it passes that by 0.15 Å on both sides.", "film's_making": "The film is modelled by 7 cubic, periodic and stoichiometric cells of 153 atoms, with no surface and no hydrogen of their own. A learned potential cooled each from a melt, at 30 K/ps from 1,900 to 700 K, at no pressure. Most compositions were cooled more slowly, but those like this one then tend to crystallise. 3 more of this film's cells were dropped for beginning to crystallise. r²SCAN relaxed the cells to zero pressure, though a cube keeps a shear stress of about 1 GPa, and aged them: it put a vacancy (neutral, and +2) or a proton at each O, or a hydride beside each metal atom, relaxed, undid that and relaxed again, and kept any form that was over 0.04 eV lower with no O–O or metal–metal bond. A wider search can still find lower ones. A sputtered or ALD film isn't made so, and its structure may differ.", "known_errors": "An ionised vacancy's change fills much of so small a cell, so one cell's figures are rough. In six cells of different compositions, r²SCAN's search went on with more starts at every O, about 65% more hops and a longer anneal at 1,000 K. That found a lower way across in three, by 0.10 to 0.32 eV, and moved the barrier by 0.13 eV (root mean square; 9%) and D at 300 °C by 0.9 of a decade. In 12 cells the lowest site and the two weightiest saddles were converged again in a cell eight times as large, in r²SCAN at the lower cutoff and with no new search. The heights of 19 saddles moved by 0.27 eV (root mean square; 19% of the mean barrier), and by up to 0.8, while 5 didn't converge. None of those cells was of lowered density. A minimum that is nearer to several relaxed films than to the first takes the greatest of their gains, which may be too much. At the search's own sites every method takes r²SCAN's gain, which the lowest has in about a third of the cells. Some of a site's depth in a hybrid may be a gain of the film's that r²SCAN lacks. The remaining tests were of single hops in such films. At the full cutoff and with opposite finite differences, 12 hops' r²SCAN prefactors moved by 0.08 of a decade (root mean square; 20%), but the harmonic approximation itself wasn't tested. At the same structures, 31 r²SCAN barriers differed in VASP by 0.05 eV (root mean square; 6%). Against the RPA at the same structures, 36 barriers of defects with H were on average 12% lower in r²SCAN, and 7 to 8% in HSE06 and DD-PBE0, while HISS's scattered by 12%. For 24 of bare vacancies, the root mean square difference was 5% in HSE06 and DD-PBE0, 10% in r²SCAN and 14% in HISS.", "lab_check": "We found no measured barrier or rate that is known to be this defect's, so these values are unchecked. Models of films' anneals and transistors' drift that were built on like calculations have missed their tests against measurements.", "cell": {"name": "cell 2", "atoms": "In18 Zn54 O81", "side_Å": 12.27, "film's_density_g/cm³": 6.03, "defects_per_cm³": "5e+20"}, "search": "614 relaxations and 630 tried hops gave 573 minima and 338 saddles that were kept. Of those, 7 sites and 13 tops were converged at 540 eV and kept, which in r²SCAN at 300 °C have 99% of the defect's time and 79% of the resistance. The main ones are given.", "lowest_sites": [{"site": "O 146 (In2Zn2)", "film's_change": {"furthest_move": "O by 1.44 Å", "move_over_0.5_Å": "4 O, 4 Zn and 1 In", "bonds_broken": "6 Zn–O", "bonds_made": "2 In–O and 4 Zn–O"}, "over_the_lowest_eV": {"r²SCAN": 0.0, "HSE06": 0.04, "DD-PBE0": 0.04, "HISS": 0.35, "HSE06, relaxed": 0.02}, "share_of_the_defect's_time_in_r²SCAN": {"100 °C": "98%", "400 °C": "73%"}}, {"site": "O 135 (InZn3)", "film's_change": {"furthest_move": "Zn by 2.15 Å", "move_over_0.5_Å": "8 Zn and 9 O", "bonds_broken": "2 In–O and 13 Zn–O", "bonds_made": "2 In–O and 14 Zn–O"}, "over_the_lowest_eV": {"r²SCAN": 0.15, "HSE06": 0.0, "DD-PBE0": 0.0, "HISS": 0.0, "HSE06, relaxed": 0.0}, "share_of_the_defect's_time_in_r²SCAN": {"100 °C": "0%", "400 °C": "0%"}, "notes": ["Here or in a minimum beside it the film itself has relaxed for good, for which 0.05 eV, from the search, was added to every method's energy."]}], "lowest_way_across_in_r²SCAN": {"steps": 21, "sites": "O 73 (InZn4), O 113 (In2Zn2), O 100 (InZn4), O 146 (In2Zn2), O 139 (Zn4), O 142 (InZn3), O 108 (Zn4), O 115 (InZn3), O 73 (InZn4)"}, "limiting_steps": [{"step": "the film rearranges about the defect", "top": "a saddle", "sites": ["InZn4"], "O_moves_Å": 1.01, "film's_change": {"furthest_move": "O by 1.01 Å", "move_over_0.5_Å": "2 O", "bonds_broken": "1 In–O and 2 Zn–O", "bonds_made": "2 Zn–O"}, "moving_O's_metals": "Zn at 1.90 Å (4 O), Zn at 1.92 Å (4 O), In at 2.12 Å (5 O)", "atoms_within_3.5_Å_of_the_moving_O_xyz": "O 0.00 0.00 0.00; Zn 0.37 -1.38 1.26; Zn -1.91 0.06 -0.09; In 1.72 0.54 -1.11; Zn -0.46 -1.95 -1.74; O -2.13 -1.85 -0.40; O 1.62 -1.56 -1.78; O 2.38 -1.28 1.03; O 0.77 -0.16 2.84; O 0.63 2.04 -2.06; In 0.85 1.85 2.17; O 2.34 1.73 0.64; O -2.20 1.24 -1.68; O -0.44 3.07 0.99; In -1.18 2.96 -0.97; O -2.88 0.85 1.47; Zn -0.79 1.15 -3.18", "imaginary_wavenumber_cm⁻¹": 102, "over_the_lowest_site_eV": {"r²SCAN": 1.44, "HSE06": 1.59, "DD-PBE0": 1.61, "HISS": 2.14, "HSE06, relaxed": 1.58}, "prefactor_from_r²SCAN's_lowest_site_THz": {"100 °C": 370.0, "200 °C": 290.0, "300 °C": 260.0, "400 °C": 240.0}, "share_of_the_network's_resistance_in_r²SCAN": {"100 °C": "50%", "400 °C": "30%"}}, {"step": "O moves into the vacancy", "top": "a saddle", "sites": ["InZn4", "InZn3"], "O_moves_Å": 1.86, "film's_change": {"furthest_move": "O by 2.08 Å", "move_over_0.5_Å": "2 O and 3 Zn", "bonds_broken": "1 In–O and 5 Zn–O", "bonds_made": "1 In–O and 3 Zn–O"}, "moving_O's_metals": "Zn at 1.94 Å (3 O), In at 2.21 Å (5 O), Zn at 2.35 Å (5 O), Zn at 2.38 Å (5 O), Zn at 2.41 Å (5 O), Zn at 2.45 Å (5 O)", "atoms_within_3.5_Å_of_the_moving_O_xyz": "O 0.00 0.00 0.00; Zn -0.77 -0.74 1.62; In 0.43 2.02 0.80; Zn -0.20 -2.10 -1.03; Zn 2.25 -0.70 -0.35; Zn 0.52 0.53 -2.29; Zn -2.28 -0.08 -0.88; O 0.77 2.27 -1.27; O -0.56 -2.51 0.96; O 1.71 -2.48 -0.92; O -2.26 -2.03 -1.13; O -2.41 1.89 -1.16; O -1.45 2.57 1.50; O 2.26 -0.29 -2.40; O 2.87 -0.64 1.68; O 0.83 1.57 2.93; O -0.28 -1.49 -3.08; Zn 1.65 -0.14 3.03", "imaginary_wavenumber_cm⁻¹": 90, "over_the_lowest_site_eV": {"r²SCAN": 1.52, "HSE06": 1.61, "DD-PBE0": 1.62, "HISS": 2.2, "HSE06, relaxed": 1.62}, "prefactor_from_r²SCAN's_lowest_site_THz": {"100 °C": 1300.0, "200 °C": 1000.0, "300 °C": 890.0, "400 °C": 820.0}, "share_of_the_network's_resistance_in_r²SCAN": {"100 °C": "19%", "400 °C": "28%"}}, {"step": "the film rearranges about the defect", "top": "a saddle", "sites": ["InZn4", "In2Zn2"], "O_moves_Å": 0.8, "film's_change": {"furthest_move": "O by 0.80 Å", "move_over_0.5_Å": "2 O and 1 Zn", "bonds_broken": "2 Zn–O", "bonds_made": "1 In–O and 1 Zn–O"}, "moving_O's_metals": "Zn at 1.90 Å (4 O), Zn at 2.04 Å (4 O), In at 2.08 Å (5 O)", "atoms_within_3.5_Å_of_the_moving_O_xyz": "O 0.00 0.00 0.00; Zn 0.30 1.79 -0.55; Zn -1.65 -0.93 -0.75; In 0.76 -1.86 0.53; Zn 0.36 -0.20 -2.55; Zn -2.50 1.09 0.95; O -1.56 -0.24 -2.48; O -0.21 -1.61 2.46; O -2.68 -0.90 0.83; O -0.76 -2.75 -1.05; In -0.03 0.51 3.01; O 0.28 1.76 -2.58; O -1.15 2.03 2.14; O 2.18 -0.47 -2.28; O 2.26 2.36 -0.71; O -2.62 2.00 -0.81; O 2.20 0.63 2.59; O 2.85 -1.89 0.54", "imaginary_wavenumber_cm⁻¹": 66, "over_the_lowest_site_eV": {"r²SCAN": 1.35, "HSE06": 1.52, "DD-PBE0": 1.53, "HISS": 2.01, "HSE06, relaxed": 1.52}, "prefactor_from_r²SCAN's_lowest_site_THz": {"100 °C": 73.0, "200 °C": 62.0, "300 °C": 57.0, "400 °C": 54.0}, "share_of_the_network's_resistance_in_r²SCAN": {"100 °C": "6%", "400 °C": "2%"}}, {"step": "O moves into the vacancy", "top": "a saddle", "sites": ["InZn3", "InZn4"], "O_moves_Å": 1.69, "film's_change": {"furthest_move": "O by 1.69 Å", "move_over_0.5_Å": "2 O and 3 Zn", "bonds_broken": "3 Zn–O", "bonds_made": "1 In–O and 3 Zn–O"}, "moving_O's_metals": "Zn at 1.91 Å (3 O), Zn at 1.95 Å (4 O), Zn at 2.11 Å (4 O)", "atoms_within_3.5_Å_of_the_moving_O_xyz": "O 0.00 0.00 0.00; Zn -1.89 0.08 0.22; Zn 1.37 1.19 0.70; Zn -0.25 1.40 -1.56; In 1.02 -2.37 0.74; O 1.61 1.46 -1.84; Zn 1.74 -0.47 -2.24; O 0.50 1.17 2.60; O -1.48 0.26 -2.47; O 0.11 -1.72 2.53; O 1.59 -2.43 -1.32; O -2.68 -1.57 0.75; Zn -1.40 1.49 2.50", "imaginary_wavenumber_cm⁻¹": 57, "over_the_lowest_site_eV": {"r²SCAN": 1.44, "HSE06": 1.69, "DD-PBE0": 1.7, "HISS": 2.31, "HSE06, relaxed": 1.69}, "prefactor_from_r²SCAN's_lowest_site_THz": {"100 °C": 6800.0, "200 °C": 5000.0, "300 °C": 4300.0, "400 °C": 3900.0}, "share_of_the_network's_resistance_in_r²SCAN": {"100 °C": "6%", "400 °C": "4%"}, "sets_the_barrier_in": ["r²SCAN"]}, {"step": "the film rearranges about the defect", "top": "a saddle", "sites": ["In3Zn"], "O_moves_Å": 2.09, "film's_change": {"furthest_move": "O by 2.09 Å", "move_over_0.5_Å": "4 O and 1 Zn", "bonds_broken": "4 Zn–O", "bonds_made": "6 Zn–O"}, "moving_O's_metals": "Zn at 1.96 Å (4 O), In at 2.04 Å (4 O), In at 2.47 Å (6 O), Zn at 2.50 Å (5 O)", "atoms_within_3.5_Å_of_the_moving_O_xyz": "O 0.00 0.00 0.00; Zn 1.28 1.08 -1.02; In 0.53 -0.63 1.87; In -2.20 -1.13 0.07; Zn 0.32 -1.62 -1.87; O -0.80 -2.26 1.37; O -1.72 -1.15 -1.95; Zn -1.02 0.55 -2.66; O -1.59 1.97 -1.46; O 0.90 0.13 -2.79; O 2.28 -1.61 1.19; O -2.66 0.24 1.65; O 3.14 0.54 -0.80; O 1.22 3.01 -0.49; Zn -0.67 3.23 -0.33; Zn 0.85 -3.18 0.77", "imaginary_wavenumber_cm⁻¹": 78, "over_the_lowest_site_eV": {"r²SCAN": 1.47, "HSE06": 1.54, "DD-PBE0": 1.55, "HISS": 1.84, "HSE06, relaxed": 1.54}, "prefactor_from_r²SCAN's_lowest_site_THz": {"100 °C": 3.2, "200 °C": 3.5, "300 °C": 3.6, "400 °C": 3.7}, "share_of_the_network's_resistance_in_r²SCAN": {"100 °C": "0%", "400 °C": "0%"}, "sets_the_barrier_in": ["HSE06", "DD-PBE0", "HISS"]}, {"step": "the film rearranges about the defect", "top": "a saddle", "sites": ["InZn3"], "O_moves_Å": 0.43, "film's_change": {"furthest_move": "Zn by 1.25 Å", "move_over_0.5_Å": "2 Zn and 1 O", "bonds_broken": "1 In–O and 3 Zn–O", "bonds_made": "1 Zn–O"}, "moving_O's_metals": "Zn at 1.84 Å (3 O), Zn at 1.94 Å (4 O), Zn at 1.95 Å (4 O)", "atoms_within_3.5_Å_of_the_moving_O_xyz": "O 0.00 0.00 0.00; Zn 0.01 1.04 1.52; Zn -0.50 -1.37 -1.27; Zn -0.35 1.28 -1.44; Zn -1.35 -1.03 2.24; O 1.45 -1.65 -1.82; O -1.61 -0.07 -2.37; O 0.11 -0.02 3.15; O 2.52 1.77 -0.94; O -1.09 2.52 1.83; O -2.76 -1.89 0.32; O -1.40 2.83 -1.18; O 0.84 1.27 -3.03; In 2.69 -2.07 -0.06; O 2.96 -0.65 1.54; Zn 3.05 1.28 0.79; In 2.54 0.15 -2.31", "imaginary_wavenumber_cm⁻¹": 66, "over_the_lowest_site_eV": {"r²SCAN": 1.43, "HSE06": 1.55, "DD-PBE0": 1.56, "HISS": 1.88, "HSE06, relaxed": 1.54}, "prefactor_from_r²SCAN's_lowest_site_THz": {"100 °C": 5.1, "200 °C": 5.6, "300 °C": 5.9, "400 °C": 6.1}, "share_of_the_network's_resistance_in_r²SCAN": {"100 °C": "0%", "400 °C": "0%"}, "sets_the_barrier_in": ["HSE06, relaxed"]}], "long-range_barrier_eV": {"r²SCAN": 1.44, "HSE06": 1.54, "DD-PBE0": 1.55, "HISS": 1.84, "HSE06, relaxed": 1.54}, "its_range_across_methods": {"eV": 0.4, "percent_of_their_mean": 25}, "that_barrier_plus_the_lowest_site's_formation_energy_eV": {"r²SCAN": 2.92, "HSE06": 3.11, "DD-PBE0": 3.74, "HISS": 3.95, "HSE06, relaxed": 3.15}, "plainly_relaxed_vacancies_over_the_lowest_site_in_r²SCAN_eV": {"least": 0.35, "median": 1.58}, "level_(+2/0)_between_the_lowest_forms,_from_the_conduction_edge_eV": {"r²SCAN": 0.74, "HSE06": 0.55, "DD-PBE0": 0.25, "HISS": 0.48, "HSE06, relaxed": 0.53}, "diffusivity": {"100 °C": {"log10_of_D_in_cm²/s": {"r²SCAN": -19.0, "HSE06": -20.6, "DD-PBE0": -20.7, "HISS": -25.5, "HSE06, relaxed": -20.9}, "range_in_decades": 6.5, "log10_of_D_at_the_edge": "the same"}, "200 °C": {"log10_of_D_in_cm²/s": {"r²SCAN": -14.9, "HSE06": -16.3, "DD-PBE0": -16.4, "HISS": -20.4, "HSE06, relaxed": -16.6}, "range_in_decades": 5.4, "log10_of_D_at_the_edge": "the same"}, "300 °C": {"log10_of_D_in_cm²/s": {"r²SCAN": -12.3, "HSE06": -13.6, "DD-PBE0": -13.7, "HISS": -17.0, "HSE06, relaxed": -13.8}, "range_in_decades": 4.6, "log10_of_D_at_the_edge": "the same"}, "400 °C": {"log10_of_D_in_cm²/s": {"r²SCAN": -10.6, "HSE06": -11.7, "DD-PBE0": -11.8, "HISS": -14.6, "HSE06, relaxed": -11.9}, "range_in_decades": 4.0, "log10_of_D_at_the_edge": "the same"}}, "Arrhenius_fit_of_D": {"activation_energy_eV": {"r²SCAN": 1.4, "HSE06": 1.48, "DD-PBE0": 1.49, "HISS": 1.81, "HSE06, relaxed": 1.5}, "log10_of_D0_in_cm²/s": {"r²SCAN": -0.1, "HSE06": -0.6, "DD-PBE0": -0.6, "HISS": -1.1, "HSE06, relaxed": -0.7}}, "notes": ["The defect was undone at 78 minima of charge +2, and gains of up to 0.17 eV were added back at 26 of all 573.", "At 1 of these sites and saddles the modes failed, or didn't suit a minimum or a saddle, so the others' stand in."], "run_times": ["rough r²SCAN relaxations of a search, in our DFT code, 260 runs (153 atoms): 27 to 756 s each on 4 vCPUs (AMD EPYC, Intel Xeon).", "rough r²SCAN searches for saddles, from guesses or nudged elastic bands, with their descents, in our DFT code, 248 runs (152 atoms): 67 to 4,205 s each on 4 vCPUs (AMD EPYC, Intel Xeon).", "rough r²SCAN nudged elastic bands with twice the images, and their saddles and descents, in our DFT code, 3 runs (152 atoms): 389 to 1,150 s each on 8 vCPUs (AMD EPYC).", "r²SCAN relaxation and single point, in our DFT code, 7 runs (152 atoms): 147 to 614 s each on 8 vCPUs (AMD EPYC, Intel Xeon).", "single points in HSE06, DD-PBE0, HISS, with the search for lower states, in our DFT code, 20 runs (152 atoms): 34 to 92 s each on one H100.", "HSE06 relaxation and single point, in our DFT code, 7 runs (152 atoms): 19 to 25 s each on one H100.", "the whole cell's rough r²SCAN force constants, by finite differences, in our DFT code, 2 runs (152 atoms): 4,682 to 12,953 s each on 4 vCPUs (AMD EPYC, Intel Xeon).", "the whole cell's rough r²SCAN force constants, by finite differences, in our DFT code, 18 runs (152 atoms): 106 to 159 s each on one H100.", "r²SCAN saddle search and single point, in our DFT code, 13 runs (152 atoms): 158 to 651 s each on 8 vCPUs (AMD EPYC, Intel Xeon).", "HSE06 saddle search and single point, in our DFT code, 13 runs (152 atoms): 24 to 36 s each on one H100.", "the molecule O₂ in each method, in our DFT code (2 atoms): 72 s on one H200."]}